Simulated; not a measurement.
{"series": "In clusters on bare GaAs(110)", "what_changes": "the number of atoms", "about": "These values are gathered from the members' own records, and the series may have further members that aren't given here. A pair of members is compared in the methods that have both. The methods disagree on it if two put it in opposite orders, each by more than any stated margin, and it's otherwise too close to tell if one is within that margin. Signs are counted likewise. A percentage is null where the mean size is within the margin. Agreement between methods doesn't show that they're right.", "quantities": [{"quantity": "binding of the last atom, against a lone adatom, in eV", "methods_and_checks": ["Slab DFT in our DFT code, on the lowest flat and heaped clusters that a search with learned potentials and DFT found. Each semilocal method relaxed those, and any hybrid's or VASP's values are single points. A positive binding is a gain. One that breaks or much stretches a bond of the slab counts as reacted, and is used only where no other was found, or where most clusters react. A cluster is heaped if an atom sits on top of others, or stands over 1.2 Å above one and clearly further from the slab, so an upright one counts. Any other is called flat, and can be tilted, puckered or even three-dimensional. Either may be a saddle. This method missed our own marks against measurements. In r²SCAN+rVV10, dimers' binding on metals had a median error of 47% (0.09 eV; always guessing the measured median gives 34%), too strong in 6 of 14, with the right sign in 10 of 11 changes over 0.1 eV. Lone atoms' binding, nearly all on metals, had a median error of 26% (0.53 eV; always guessing the measured median gives 15%), too strong in 21 of 26, with the right sign in 48 of 62 changes over 0.1 eV. Whether the flat cluster of six is the lower gave the observed wetting in 50 of 59 pairs, and wrongly said 'wets' in 9 and 'does not wet' in 0, while guessing that metals alone are wetted gets 50. No nitride, silica or passivated face was among these. The search can miss a form's lowest cluster, and the slab, its mesh or a sheet's cell can be too small. A search of twice the effort from another seed, on 25 random pairs whose surface mostly stays intact, ended over 0.1 eV lower for 8 of 129 structures and as much higher for 1 (by at most 1.2 eV, or 11% of that one's binding against free atoms). It found 6 forms that the first hadn't, and missed 3. With a denser mesh (and a metal one layer thicker) or a wider sheet, the binding per atom of 12 clusters of four against free atoms moved by at most 0.09 eV (2%). Heaped less flat moved by at most 0.11 eV (10% of its mean size), but for one case whose new search missed the lowest heap, by 2.0 eV."], "members": [{"member": "2 atoms", "note": "Its flat form's atoms differ in height by 1.1 Å, so that form isn't a level layer. Its own record lists doubts.", "r²SCAN+rVV10": 0.25, "PBEsol": 0.37, "rev-vdW-DF2": 0.31, "HSE06+D3(BJ)": 0.23}, {"member": "3 atoms", "note": "Its flat form's atoms differ in height by 1.5 Å, so that form isn't a level layer. Its own record lists doubts.", "r²SCAN+rVV10": 0.43, "PBEsol": 0.43, "rev-vdW-DF2": 0.28}, {"member": "4 atoms", "note": "Its flat form's atoms differ in height by 1.3 Å, so that form isn't a level layer. Its own record lists doubts.", "r²SCAN+rVV10": 0.44, "PBEsol": 0.49, "rev-vdW-DF2": 0.5}, {"member": "5 atoms", "note": "Its flat form's atoms differ in height by 1.7 Å, so that form isn't a level layer. Its own record lists doubts.", "r²SCAN+rVV10": 0.57, "PBEsol": 0.54, "rev-vdW-DF2": 0.35}, {"member": "6 atoms", "note": "Its flat form's atoms differ in height by 1.6 Å, so that form isn't a level layer. Its own record lists doubts.", "r²SCAN+rVV10": 0.68, "PBEsol": 0.67, "rev-vdW-DF2": 0.6}], "agreement": {"margin": 0.05, "all methods": {"on_each_member's_sign": {"agree": 5, "disagree": 0}, "on_each_pair's_order": {"agree": 6, "disagree": 1, "too_close_to_tell": 3}}, "PBEsol against r²SCAN+rVV10": {"on_each_member's_sign": {"agree": 5, "disagree": 0}, "on_each_pair's_order": {"agree": 8, "disagree": 0, "too_close_to_tell": 2}, "mean_difference": 0.026, "mean_absolute_difference_as_percent_of_the_mean_size": 8.9, "mean_absolute_difference_in_changes_between_members_as_percent_of_their_mean_size": 36.0}, "rev-vdW-DF2 against r²SCAN+rVV10": {"on_each_member's_sign": {"agree": 5, "disagree": 0}, "on_each_pair's_order": {"agree": 6, "disagree": 1, "too_close_to_tell": 3}, "mean_difference": -0.066, "mean_absolute_difference_as_percent_of_the_mean_size": 24.1, "mean_absolute_difference_in_changes_between_members_as_percent_of_their_mean_size": 77.0}}}, {"quantity": "heaped less flat, for the whole cluster (positive if flat is lower), in eV", "methods_and_checks": ["Slab DFT in our DFT code, on the lowest flat and heaped clusters that a search with learned potentials and DFT found. Each semilocal method relaxed those, and any hybrid's or VASP's values are single points. A positive binding is a gain. One that breaks or much stretches a bond of the slab counts as reacted, and is used only where no other was found, or where most clusters react. A cluster is heaped if an atom sits on top of others, or stands over 1.2 Å above one and clearly further from the slab, so an upright one counts. Any other is called flat, and can be tilted, puckered or even three-dimensional. Either may be a saddle. This method missed our own marks against measurements. In r²SCAN+rVV10, dimers' binding on metals had a median error of 47% (0.09 eV; always guessing the measured median gives 34%), too strong in 6 of 14, with the right sign in 10 of 11 changes over 0.1 eV. Lone atoms' binding, nearly all on metals, had a median error of 26% (0.53 eV; always guessing the measured median gives 15%), too strong in 21 of 26, with the right sign in 48 of 62 changes over 0.1 eV. Whether the flat cluster of six is the lower gave the observed wetting in 50 of 59 pairs, and wrongly said 'wets' in 9 and 'does not wet' in 0, while guessing that metals alone are wetted gets 50. No nitride, silica or passivated face was among these. The search can miss a form's lowest cluster, and the slab, its mesh or a sheet's cell can be too small. A search of twice the effort from another seed, on 25 random pairs whose surface mostly stays intact, ended over 0.1 eV lower for 8 of 129 structures and as much higher for 1 (by at most 1.2 eV, or 11% of that one's binding against free atoms). It found 6 forms that the first hadn't, and missed 3. With a denser mesh (and a metal one layer thicker) or a wider sheet, the binding per atom of 12 clusters of four against free atoms moved by at most 0.09 eV (2%). Heaped less flat moved by at most 0.11 eV (10% of its mean size), but for one case whose new search missed the lowest heap, by 2.0 eV."], "members": [{"member": "4 atoms", "note": "Its flat form's atoms differ in height by 1.3 Å, so that form isn't a level layer. Its own record lists doubts.", "r²SCAN+rVV10": 0.98, "PBEsol": 0.96, "rev-vdW-DF2": 0.9, "HSE06+D3(BJ)": 1.03}, {"member": "5 atoms", "note": "Its flat form's atoms differ in height by 1.7 Å, so that form isn't a level layer. Its own record lists doubts.", "r²SCAN+rVV10": -0.29, "PBEsol": -0.23, "rev-vdW-DF2": -0.12}, {"member": "6 atoms", "note": "Its flat form's atoms differ in height by 1.6 Å, so that form isn't a level layer. Its own record lists doubts.", "r²SCAN+rVV10": 0.59, "PBEsol": 0.56, "HSE06+D3(BJ)": 0.61}], "agreement": {"margin": 0.05, "all methods": {"on_each_member's_sign": {"agree": 3, "disagree": 0}, "on_each_pair's_order": {"agree": 3, "disagree": 0}}, "PBEsol against r²SCAN+rVV10": {"on_each_member's_sign": {"agree": 3, "disagree": 0}, "on_each_pair's_order": {"agree": 3, "disagree": 0}, "mean_difference": 0.00333, "mean_absolute_difference_as_percent_of_the_mean_size": 5.9, "mean_absolute_difference_in_changes_between_members_as_percent_of_their_mean_size": 7.1}, "rev-vdW-DF2 against r²SCAN+rVV10": {"on_each_member's_sign": {"agree": 2, "disagree": 0}, "on_each_pair's_order": {"agree": 1, "disagree": 0}, "mean_difference": 0.045, "mean_absolute_difference_as_percent_of_the_mean_size": 19.7, "mean_absolute_difference_in_changes_between_members_as_percent_of_their_mean_size": 19.7}, "HSE06+D3(BJ) against r²SCAN+rVV10": {"on_each_member's_sign": {"agree": 2, "disagree": 0}, "on_each_pair's_order": {"agree": 1, "disagree": 0}, "mean_difference": 0.035, "mean_absolute_difference_as_percent_of_the_mean_size": 4.5, "mean_absolute_difference_in_changes_between_members_as_percent_of_their_mean_size": 7.7}}}]}